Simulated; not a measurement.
{"formula": "TaTe3", "space_group": "P2_1/m", "property": "orbital make-up of the electronic states", "method": {"name": "r²SCAN+rVV10, with Löwdin's projections of the states", "program": "our DFT code", "known_error": "In our tests on 61 crystals, our DFT code and VASP agreed within 0.05 eV on a centre and 1 point on a share nine times in ten, but another choice of orbitals often changes a share by 10 to 60% of itself, and typically moves a centre by 0.1 eV, or by 0.3 for an early metal's d and 0.7 for a metal's p."}, "notes": ["Our DFT code projects the states on free atoms' orbitals, made orthogonal by Löwdin's method, and our own script averages over energy, so counts and shares are approximate.", "A shell's centre is the mean energy of the middle 80% of its filled states, over all its element's atoms, and its marks are the means around their 10% and 90% points. Its count includes its share of the bonds, so a formally empty shell has one too.", "Energies are from the Fermi level, and states are counted down to −17 eV. A shell may have gaps between its marks, so its centre is a mean and needn't be a level. Weight in a distant band can pull a mark far out, and the centre too.", "Densities of states are of both spins, and are converged to about 5%, except beside narrow peaks and in dips. Those at the Fermi level are averaged over about 0.1 eV, so beside a steep edge they take in its tail.", "The rest of the states lies in shells that aren't named, such as most elements' outer s, or in no orbital, as between the atoms. Most metals' empty p shells aren't projected on, so their neighbours' counts and shares take in part of that weight.", "These states are calculated without spin–orbit coupling, which would split Ta 5d and Te 5p."], "structure": {"cell": {"a": 10.725, "b": 3.713, "c": 11.546, "beta": 106.28}, "sites": [["Ta", "2e", 0.047, 0.25, 0.3294], ["Ta", "2e", 0.377, 0.25, 0.8076], ["Te", "2e", 0.1204, 0.25, 0.5994], ["Te", "2e", 0.4204, 0.25, 0.0801], ["Te", "2e", 0.5694, 0.25, 0.3576], ["Te", "2e", 0.7416, 0.25, 0.6175], ["Te", "2e", 0.7999, 0.25, 0.1371], ["Te", "2e", 0.9254, 0.25, 0.8503]], "relaxed_in": "r²SCAN+rVV10", "starting_structure": "a guess, made by putting other elements into another crystal's structure, and relaxing or resizing it with learned potentials"}, "values": {"filled_shells": {"Ta 5d": {"electrons_per_atom": 4.0, "centre_eV": -2.91, "lower_mark_eV": null, "upper_mark_eV": -0.9}, "Te 5s": {"electrons_per_atom": 1.8, "centre_eV": -11.58, "lower_mark_eV": -13.2, "upper_mark_eV": -6.9}, "Te 5p": {"electrons_per_atom": 4.2, "centre_eV": -3.36, "lower_mark_eV": -6.2, "upper_mark_eV": -1.1}}, "states_at_the_fermi_level_per_eV_per_atom": 0.21, "mean_states_per_eV_per_atom_in_ranges_from_the_fermi_level": {"−1.5 to 0 eV": 0.52, "−0.3 to 0 eV": 0.29, "0 to 0.3 eV": 0.15, "0 to 1.5 eV": 0.47}, "shares_at_the_fermi_level_percent": {"Te 5p": 58, "Ta 5d": 35, "Te 5s": 2, "the rest": 4}, "states_at_the_fermi_level_per_eV_per_atom_of_its_element": {"Ta 5d": 0.3, "Te 5s": 0.007, "Te 5p": 0.17}}, "ground_state": {"method": "r²SCAN+rVV10", "program": "our DFT code", "energy_above_hull_meV_per_atom": 1, "magnetic_order": "none"}, "notes_on_the_results": {"notes": ["Part of Ta 5d lies far down, among the s bands, which pull its lower mark down to −7.9 eV, so that isn't given as a value.", "Within 1.5 eV of the Fermi level the density of states, per eV and atom and averaged over about 0.1 eV, is highest (1.04) at +1.40 eV. Within 1.5 eV of the Fermi level it is lowest (0.14) at +0.20 eV."]}, "run_times": {"this_property": ["Our DFT code, r²SCAN+rVV10 single point with density of states (16 atoms, 160 k-points, 756-point k-mesh for the density of states): 99 s on 16 vCPUs (AMD EPYC)."]}}